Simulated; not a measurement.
{"formula": "Ra3ThS7", "space_group": "Imm2", "property": "effective masses", "method": {"name": "r²SCAN+rVV10 without spin–orbit coupling or phonons, as the bare bands' conductivity masses, averaged over each edge's carriers at 300 K", "program": "The DFT code and BoltzTraP2 26.3.1", "known_error": "We have no test on the bands of thorium, whose masses depend strongly on the functional."}, "notes": ["A carrier's mass is the harmonic mean over directions.", "The distance to the next band is the least at one k-point, among the states within 0.1 eV of the edge.", "In reality an actinide's 5f bands are much changed by spin–orbit coupling and by correlation, which are left out, so the figures for any edge that is made of them are only a rough guide.", "Coordinates of k are in the reciprocal axes of the conventional cell.", "The remaining notes are on the crystal's structure and ground state.", "Nearly all the compounds of Ra from which the hull is built are copies of like elements' compounds, so a missing competing phase is likelier than usual.", "The gap in r²SCAN+rVV10 is typically 20 to 30% too narrow, by our tests."], "structure": {"cell": {"a": 5.674, "b": 12.329, "c": 9.359}, "sites": [["Ra", "2a", 0, 0, 0], ["Ra", "4d", 0, 0.2583, 0.2984], ["Th", "2b", 0, 0.5, 0.9158], ["S", "2a", 0, 0, 0.3581], ["S", "4c", 0.315, 0, 0.703], ["S", "4d", 0, 0.2723, 0.955], ["S", "4d", 0, 0.4146, 0.6227]], "relaxed_in": "r²SCAN+rVV10", "starting_structure": "a guess, made by putting other elements into another crystal's structure, with its cell estimated from like compounds, by learned potentials and a fit to DFT's volumes"}, "values": {"electron_mass_mₑ": 0.61, "electron_masses_by_direction_mₑ": {"along a": 0.25, "along c": 1.2, "along b": 14}, "electron_density_of_states_mass_mₑ": 1.7, "effective_density_of_conduction_states_at_300_K_per_cm3": 5.8e+19, "conduction_bottom_at": "zone-boundary point k = (0.5, 0.5, 0)", "distance_to_the_next_conduction_band_eV": 0.52, "hole_mass_mₑ": 2.1, "hole_masses_by_direction_mₑ": {"along a": 1.3, "along b": 1.8, "along c": 7.2}, "hole_density_of_states_mass_mₑ": 2.4, "effective_density_of_valence_states_at_300_K_per_cm3": 9.4e+19, "valence_top_at": "zone-boundary point k = (0, 1, 0)", "distance_to_the_next_valence_band_eV": 0.15}, "ground_state": {"method": "r²SCAN+rVV10", "program": "dft", "energy_above_hull_meV_per_atom": 10, "magnetic_order": "none"}, "run_times": {"this_property": ["r²SCAN+rVV10 single point with band energies, 6 runs (11 atoms, 32 k-points): from 25 s (bands at 38 k-points) to 75 s (bands at 320 k-points) on 16 vCPUs, summing to 4.9 min.", "BoltzTraP2, band interpolation and Boltzmann transport (11 atoms, 6 bands, 526 irreducible k-points): 17 s on 4 vCPUs (AMD EPYC).", "Together these used 80 vCPU-minutes."]}}